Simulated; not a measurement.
{"series": "Reactions with SiH2Cl2 in the gas: exchange of ligands, by its Si–H, at a precursor's dmap", "what_changes": "the precursor, which may be a fragment of one or the product of its earlier exchanges, and may never have been made", "about": "These values are gathered from the members' own records, and the series may have further members that aren't given here. A pair of members is compared in the methods that have both. The methods disagree on it if two put it in opposite orders, each by more than any stated margin, and it's otherwise too close to tell if one is within that margin. Signs are counted likewise. A percentage is null where the mean size is within the margin. Agreement between methods doesn't show that they're right.", "quantities": [{"quantity": "the reaction's enthalpy at 298 K, in kJ/mol", "methods_and_checks": ["Single points in def2-TZVPD in PySCF, on ωB97X-D3(BJ) structures (or in a few cases ωB97X-V's) that the learned potential OrbMol-v2 proposed, with harmonic thermal terms. Each is one reaction of free molecules in the gas, which was listed by rule, and the pair may react faster in another way. Against measurements on small molecules, ωB97M-V missed three of our five marks. Its reaction enthalpies are off by 7 kJ/mol on average (8%) in 27 cases with no transition metal, which passed, and by 20 (24%) in 14 with one, which missed. Its 16 rates of abstraction are off threefold on average, which passed. Its 12 other rates are off twentyfold, and their changes between like cases by 106%, which missed. The worst are its only two of transition metals: Ti(NMe2)4 with NH3 is ten million times too slow, for no known reason, and Fe(CO)4 with H2, which changes spin, 20,000 times too fast. Its 20 activation energies are off by 7 kJ/mol (42%), which missed. In that order CCSD(T), which lacks that Ti case, is off by 6%, 16%, elevenfold, eightfold and 21%. Four more cases have no calculated rate. Nearly all the rates are of silanes and germanes, and none is of Mo, W, Ru, Rh or Ir, nor of an exchange between centres, a silylation, an addition to an oxo or a transfer of O."], "members": [{"member": "Cu(dmap)2 + SiH2Cl2 → CuH(dmap) + SiHCl2OCH(CH2N(CH3)2)(CH3) (dmap is 1-dimethylamino-2-propoxide, C5H12NO)", "note": "Its own record has doubts.", "ωB97M-V": 11.7, "PW6B95-D3(BJ)": 13.2, "PBE0-D3(BJ)": 14.3, "r²SCAN-D4": 21.0}, {"member": "Ni(dmap)2 + SiH2Cl2 → NiH(dmap) + SiHCl2OCH(CH2N(CH3)2)(CH3) (dmap is 1-dimethylamino-2-propoxide, C5H12NO) (NiH(dmap) as a triplet)", "note": "Its own record has doubts.", "ωB97M-V": 39.8, "PW6B95-D3(BJ)": 41.7, "PBE0-D3(BJ)": 34.9, "r²SCAN-D4": 58.8}], "agreement": {"margin": 4.0, "all methods": {"on_each_member's_sign": {"agree": 2, "disagree": 0}, "on_each_pair's_order": {"agree": 1, "disagree": 0}}, "PW6B95-D3(BJ) against ωB97M-V": {"on_each_member's_sign": {"agree": 2, "disagree": 0}, "on_each_pair's_order": {"agree": 1, "disagree": 0}, "mean_difference": 1.7, "mean_absolute_difference_as_percent_of_the_mean_size": 6.6, "mean_absolute_difference_in_changes_between_members_as_percent_of_their_mean_size": 1.4}, "PBE0-D3(BJ) against ωB97M-V": {"on_each_member's_sign": {"agree": 2, "disagree": 0}, "on_each_pair's_order": {"agree": 1, "disagree": 0}, "mean_difference": -1.15, "mean_absolute_difference_as_percent_of_the_mean_size": 14.6, "mean_absolute_difference_in_changes_between_members_as_percent_of_their_mean_size": 26.7}, "r²SCAN-D4 against ωB97M-V": {"on_each_member's_sign": {"agree": 2, "disagree": 0}, "on_each_pair's_order": {"agree": 1, "disagree": 0}, "mean_difference": 14.2, "mean_absolute_difference_as_percent_of_the_mean_size": 55.0, "mean_absolute_difference_in_changes_between_members_as_percent_of_their_mean_size": 34.5}}}]}